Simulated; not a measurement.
{"formula": "Zr2Zn3Al", "space_group": "Fmmm", "property": "Bader charges", "method": {"name": "r²SCAN, with Bader's analysis of the density", "program": "our DFT code", "known_error": "In our tests on over 100 crystals, our DFT code's and VASP's mean charges of an element differed by 0.01 e in the median, and by about 0.3 e at most, in perchlorates, where our DFT code's match a calculation with all the electrons."}, "notes": ["A Bader charge is not an oxidation state: in a salt it's usually smaller, and in an alloy it also counts how the atoms share the space.", "Our own script averages the atoms' charges, and gives any maximum of the density on a bond between two like atoms of a non-metal or metalloid to those atoms.", "Electrons between the atoms, as in an electride, count as an atom's unless the density has a maximum there."], "structure": {"cell": {"a": 6.474, "b": 8.595, "c": 14.882}, "sites": [["Zr", "8f", 0.25, 0.25, 0.25], ["Zr", "8g", 0.2473, 0, 0], ["Zn", "8i", 0, 0, 0.1656], ["Zn", "16m", 0, 0.2485, 0.0827], ["Al", "8i", 0, 0, 0.3337]], "relaxed_in": "r²SCAN", "starting_structure": "a guess, made by putting other elements into a known structure and scaling its cell"}, "values": {"mean_charges_e": {"Zr": 1.31, "Zn": -0.95, "Al": 0.25}, "mean_basin_volumes_Å3": {"Zr": 16.0, "Zn": 18.8, "Al": 15.1}}, "ground_state": {"method": "r²SCAN", "program": "our DFT code", "energy_above_hull_meV_per_atom": 14, "magnetic_order": "none"}, "run_times": {"this_property": ["Our DFT code, r²SCAN single point with Bader charges (12 atoms, 504 k-points): 29 s on 16 vCPUs (Intel Xeon)."]}}